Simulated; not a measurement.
{"series": "Reactions with HI in the gas: protolysis, by its H–I, at a precursor's Cp", "what_changes": "the precursor, which may be a fragment of one or the product of its earlier exchanges, and may never have been made", "about": "These values are gathered from the members' own records, and the series may have further members that aren't given here. A pair of members is compared in the methods that have both. The methods disagree on it if two put it in opposite orders, each by more than any stated margin, and it's otherwise too close to tell if one is within that margin. Signs are counted likewise. A percentage is null where the mean size is within the margin. Agreement between methods doesn't show that they're right.", "quantities": [{"quantity": "the reaction's enthalpy at 298 K, in kJ/mol", "methods_and_checks": ["Single points in def2-TZVPD in PySCF, on ωB97X-D3(BJ) structures (or in a few cases ωB97X-V's) that the learned potential OrbMol-v2 proposed, with harmonic thermal terms. Each is one reaction of free molecules in the gas, which was listed by rule, and the pair may react faster in another way. Against measurements on small molecules, ωB97M-V missed three of our five marks. Its reaction enthalpies are off by 7 kJ/mol on average (8%) in 27 cases with no transition metal, which passed, and by 20 (24%) in 14 with one, which missed. Its 16 rates of abstraction are off threefold on average, which passed. Its 12 other rates are off twentyfold, and their changes between like cases by 106%, which missed. The worst are its only two of transition metals: Ti(NMe2)4 with NH3 is ten million times too slow, for no known reason, and Fe(CO)4 with H2, which changes spin, 20,000 times too fast. Its 20 activation energies are off by 7 kJ/mol (42%), which missed. In that order CCSD(T), which lacks that Ti case, is off by 6%, 16%, elevenfold, eightfold and 21%. Four more cases have no calculated rate. Nearly all the rates are of silanes and germanes, and none is of Mo, W, Ru, Rh or Ir, nor of an exchange between centres, a silylation, an addition to an oxo or a transfer of O."], "members": [{"member": "CoCp(CO)2 + HI → CoI(CO)2 + CpH (Cp is cyclopentadienyl, C5H5) (CoI(CO)2 as a triplet)", "note": "Its own record has doubts.", "ωB97M-V": 3.2, "PW6B95-D3(BJ)": 14.9, "PBE0-D3(BJ)": 13.0, "r²SCAN-D4": 71.0}, {"member": "CoCp2 + HI → CoCpI + CpH (Cp is cyclopentadienyl, C5H5) (CoCpI as a quartet)", "note": "Its own record has doubts.", "ωB97M-V": -25.3, "PW6B95-D3(BJ)": -14.6, "PBE0-D3(BJ)": -28.4, "r²SCAN-D4": 22.7}, {"member": "Cu(P(CH3)3)Cp + HI → Cu(P(CH3)3)I + CpH (Cp is cyclopentadienyl, C5H5)", "ωB97M-V": -77.7, "PW6B95-D3(BJ)": -74.9, "PBE0-D3(BJ)": -82.0, "r²SCAN-D4": -64.9}, {"member": "Hf(N(CH3)2)3Cp + HI → Hf(N(CH3)2)3I + CpH (Cp is cyclopentadienyl, C5H5)", "note": "Its own record has doubts.", "ωB97M-V": -25.0, "PW6B95-D3(BJ)": -25.6, "PBE0-D3(BJ)": -36.0, "r²SCAN-D4": -34.2}, {"member": "InCp + HI → InI + CpH (Cp is cyclopentadienyl, C5H5)", "ωB97M-V": -43.7, "PW6B95-D3(BJ)": -42.4, "PBE0-D3(BJ)": -48.6, "r²SCAN-D4": -41.7}, {"member": "Ir(C2H4)2Cp + HI → Ir(C2H4)2I + CpH (Cp is cyclopentadienyl, C5H5)", "ωB97M-V": 102.3, "PW6B95-D3(BJ)": 90.4, "PBE0-D3(BJ)": 90.0, "r²SCAN-D4": 82.9}, {"member": "Ir(CH2CHCHCH2)Cp + HI → Ir(CH2CHCHCH2)I + CpH (Cp is cyclopentadienyl, C5H5)", "ωB97M-V": 91.9, "PW6B95-D3(BJ)": 84.1, "PBE0-D3(BJ)": 82.2, "r²SCAN-D4": 73.2}, {"member": "Ir(cod)Cp + HI → Ir(cod)I + CpH (cod is 1,5-cyclooctadiene, C8H12) (Cp is cyclopentadienyl, C5H5)", "ωB97M-V": 87.4, "PW6B95-D3(BJ)": 74.5, "PBE0-D3(BJ)": 73.3, "r²SCAN-D4": 65.9}, {"member": "IrCp(CO)2 + HI → IrI(CO)2 + CpH (Cp is cyclopentadienyl, C5H5)", "ωB97M-V": 85.1, "PW6B95-D3(BJ)": 76.8, "PBE0-D3(BJ)": 73.7, "r²SCAN-D4": 65.6}, {"member": "MgCp2 + HI → MgCpI + CpH (Cp is cyclopentadienyl, C5H5)", "ωB97M-V": -50.4, "PW6B95-D3(BJ)": -45.7, "PBE0-D3(BJ)": -51.1, "r²SCAN-D4": -44.6}, {"member": "MnCp2 + HI → MnCpI + CpH (Cp is cyclopentadienyl, C5H5) (MnCp2 as a sextet) (MnCpI as a sextet)", "note": "Its own record has doubts.", "ωB97M-V": -63.2, "PW6B95-D3(BJ)": -62.1, "PBE0-D3(BJ)": -70.7, "r²SCAN-D4": -67.3}, {"member": "Mo(CH2CHCH2)Cp(CO)2 + HI → Mo(CH2CHCH2)I(CO)2 + CpH (Cp is cyclopentadienyl, C5H5)", "note": "Its own record has doubts.", "ωB97M-V": 109.5, "PW6B95-D3(BJ)": 102.7, "PBE0-D3(BJ)": 94.7, "r²SCAN-D4": 91.9}, {"member": "MoCp(CO)2(NO) + HI → MoI(CO)2(NO) + CpH (Cp is cyclopentadienyl, C5H5)", "ωB97M-V": 99.4, "PW6B95-D3(BJ)": 94.6, "PBE0-D3(BJ)": 88.9, "r²SCAN-D4": 85.9}, {"member": "MoCp2Cl2 + HI → MoCpCl2I + CpH (Cp is cyclopentadienyl, C5H5) (MoCpCl2I as a triplet)", "note": "Its own record has doubts.", "ωB97M-V": 40.9, "PW6B95-D3(BJ)": 43.0, "PBE0-D3(BJ)": 24.5, "r²SCAN-D4": 13.4}, {"member": "MoH2Cp2 + HI → MoH2CpI + CpH (Cp is cyclopentadienyl, C5H5)", "ωB97M-V": 134.4, "PW6B95-D3(BJ)": 132.9, "PBE0-D3(BJ)": 129.6, "r²SCAN-D4": 122.1}, {"member": "MoHCp(CO)3 + HI → MoHI(CO)3 + CpH (Cp is cyclopentadienyl, C5H5)", "ωB97M-V": 134.6, "PW6B95-D3(BJ)": 126.8, "PBE0-D3(BJ)": 118.6, "r²SCAN-D4": 114.1}, {"member": "NbCp(CO)4 + HI → NbI(CO)4 + CpH (Cp is cyclopentadienyl, C5H5)", "ωB97M-V": 104.6, "PW6B95-D3(BJ)": 104.7, "PBE0-D3(BJ)": 96.2, "r²SCAN-D4": 90.2}, {"member": "NbH3Cp2 + HI → NbH3CpI + CpH (Cp is cyclopentadienyl, C5H5)", "note": "Its own record has doubts.", "ωB97M-V": 92.7, "PW6B95-D3(BJ)": 94.8, "PBE0-D3(BJ)": 88.5, "r²SCAN-D4": 81.8}, {"member": "Ni(CH2CHCH2)Cp + HI → Ni(CH2CHCH2)I + CpH (Cp is cyclopentadienyl, C5H5)", "note": "Its own record has doubts.", "ωB97M-V": 25.7, "PW6B95-D3(BJ)": 25.8, "PBE0-D3(BJ)": 20.9, "r²SCAN-D4": 38.5}, {"member": "NiCp(NO) + HI → NiI(NO) + CpH (Cp is cyclopentadienyl, C5H5)", "note": "Its own record has doubts.", "ωB97M-V": 22.0, "PW6B95-D3(BJ)": 26.7, "PBE0-D3(BJ)": 20.4, "r²SCAN-D4": 47.5}, {"member": "NiCp2 + HI → NiCpI + CpH (Cp is cyclopentadienyl, C5H5) (NiCp2 as a triplet) (NiCpI as a triplet)", "ωB97M-V": -10.8, "PW6B95-D3(BJ)": -9.8, "PBE0-D3(BJ)": -17.3, "r²SCAN-D4": -7.2}, {"member": "Pt(CH3)3Cp + HI → Pt(CH3)3I + CpH (Cp is cyclopentadienyl, C5H5)", "ωB97M-V": 16.9, "PW6B95-D3(BJ)": 9.3, "PBE0-D3(BJ)": 5.1, "r²SCAN-D4": 0.9}, {"member": "Rh(C2H4)2Cp + HI → Rh(C2H4)2I + CpH (Cp is cyclopentadienyl, C5H5)", "ωB97M-V": 70.2, "PW6B95-D3(BJ)": 62.8, "PBE0-D3(BJ)": 61.6, "r²SCAN-D4": 65.9}, {"member": "Rh(CH2CHCHCH2)Cp + HI → Rh(CH2CHCHCH2)I + CpH (Cp is cyclopentadienyl, C5H5)", "ωB97M-V": 69.4, "PW6B95-D3(BJ)": 65.3, "PBE0-D3(BJ)": 61.4, "r²SCAN-D4": 63.5}, {"member": "Rh(cod)Cp + HI → Rh(cod)I + CpH (cod is 1,5-cyclooctadiene, C8H12) (Cp is cyclopentadienyl, C5H5)", "ωB97M-V": 56.3, "PW6B95-D3(BJ)": 48.0, "PBE0-D3(BJ)": 46.1, "r²SCAN-D4": 50.5}, {"member": "RhCp(CO)2 + HI → RhI(CO)2 + CpH (Cp is cyclopentadienyl, C5H5)", "ωB97M-V": 70.1, "PW6B95-D3(BJ)": 68.2, "PBE0-D3(BJ)": 64.7, "r²SCAN-D4": 70.7}, {"member": "Ru(C2H5)Cp(CO)2 + HI → Ru(C2H5)I(CO)2 + CpH (Cp is cyclopentadienyl, C5H5)", "ωB97M-V": 82.8, "PW6B95-D3(BJ)": 71.4, "PBE0-D3(BJ)": 68.9, "r²SCAN-D4": 69.7}, {"member": "Ru(CH3)Cp(CO)2 + HI → Ru(CH3)I(CO)2 + CpH (Cp is cyclopentadienyl, C5H5)", "ωB97M-V": 108.2, "PW6B95-D3(BJ)": 95.3, "PBE0-D3(BJ)": 90.0, "r²SCAN-D4": 85.8}, {"member": "RuCp2 + HI → RuCpI + CpH (Cp is cyclopentadienyl, C5H5)", "ωB97M-V": 176.7, "PW6B95-D3(BJ)": 173.1, "PBE0-D3(BJ)": 170.2, "r²SCAN-D4": 167.0}, {"member": "Sc(Me-amd)Cp2 + HI → Sc(Me-amd)CpI + CpH (Me-amd is N,N'-dimethylacetamidinate, C4H9N2) (Cp is cyclopentadienyl, C5H5)", "ωB97M-V": -23.6, "PW6B95-D3(BJ)": -18.9, "PBE0-D3(BJ)": -29.6, "r²SCAN-D4": -24.4}, {"member": "ScCp2Cl + HI → ScCpClI + CpH (Cp is cyclopentadienyl, C5H5)", "ωB97M-V": 10.9, "PW6B95-D3(BJ)": 13.5, "PBE0-D3(BJ)": 4.8, "r²SCAN-D4": 6.8}, {"member": "ScCp3 + HI → ScCp2I + CpH (Cp is cyclopentadienyl, C5H5)", "ωB97M-V": -93.5, "PW6B95-D3(BJ)": -84.1, "PBE0-D3(BJ)": -100.5, "r²SCAN-D4": -91.8}, {"member": "TaCp(CO)4 + HI → TaI(CO)4 + CpH (Cp is cyclopentadienyl, C5H5)", "note": "Its own record has doubts.", "ωB97M-V": 98.5, "PW6B95-D3(BJ)": 99.6, "PBE0-D3(BJ)": 90.6, "r²SCAN-D4": 84.7}, {"member": "TaH3Cp2 + HI → TaH3CpI + CpH (Cp is cyclopentadienyl, C5H5)", "ωB97M-V": 82.1, "PW6B95-D3(BJ)": 86.9, "PBE0-D3(BJ)": 80.1, "r²SCAN-D4": 73.2}, {"member": "Ti(CH3)2Cp2 + HI → Ti(CH3)2CpI + CpH (Cp is cyclopentadienyl, C5H5)", "ωB97M-V": -8.8, "PW6B95-D3(BJ)": -3.1, "PBE0-D3(BJ)": -17.9, "r²SCAN-D4": -18.7}, {"member": "Ti(N(CH3)2)3Cp + HI → Ti(N(CH3)2)3I + CpH (Cp is cyclopentadienyl, C5H5)", "note": "Its own record has doubts.", "ωB97M-V": -46.2, "PW6B95-D3(BJ)": -44.0, "PBE0-D3(BJ)": -55.0, "r²SCAN-D4": -52.9}, {"member": "TiCpCl3 + HI → TiCl3I + CpH (Cp is cyclopentadienyl, C5H5)", "ωB97M-V": 49.1, "PW6B95-D3(BJ)": 46.1, "PBE0-D3(BJ)": 38.9, "r²SCAN-D4": 29.0}, {"member": "WH2Cp2 + HI → WH2CpI + CpH (Cp is cyclopentadienyl, C5H5)", "ωB97M-V": 133.6, "PW6B95-D3(BJ)": 134.4, "PBE0-D3(BJ)": 130.4, "r²SCAN-D4": 121.1}, {"member": "YCp3 + HI → YCp2I + CpH (Cp is cyclopentadienyl, C5H5)", "ωB97M-V": -45.3, "PW6B95-D3(BJ)": -39.8, "PBE0-D3(BJ)": -54.0, "r²SCAN-D4": -48.3}], "agreement": {"margin": 4.0, "all methods": {"on_each_member's_sign": {"agree": 35, "disagree": 1, "too_close_to_tell": 3}, "on_each_pair's_order": {"agree": 660, "disagree": 29, "too_close_to_tell": 52}}, "PW6B95-D3(BJ) against ωB97M-V": {"on_each_member's_sign": {"agree": 37, "disagree": 0, "too_close_to_tell": 2}, "on_each_pair's_order": {"agree": 697, "disagree": 5, "too_close_to_tell": 39}, "mean_difference": -1.11, "mean_absolute_difference_as_percent_of_the_mean_size": 7.6, "mean_absolute_difference_in_changes_between_members_as_percent_of_their_mean_size": 9.3}, "PBE0-D3(BJ) against ωB97M-V": {"on_each_member's_sign": {"agree": 38, "disagree": 0, "too_close_to_tell": 1}, "on_each_pair's_order": {"agree": 699, "disagree": 3, "too_close_to_tell": 39}, "mean_difference": -7.92, "mean_absolute_difference_as_percent_of_the_mean_size": 12.3, "mean_absolute_difference_in_changes_between_members_as_percent_of_their_mean_size": 7.1}, "r²SCAN-D4 against ωB97M-V": {"on_each_member's_sign": {"agree": 36, "disagree": 1, "too_close_to_tell": 2}, "on_each_pair's_order": {"agree": 665, "disagree": 25, "too_close_to_tell": 51}, "mean_difference": -4.76, "mean_absolute_difference_as_percent_of_the_mean_size": 20.5, "mean_absolute_difference_in_changes_between_members_as_percent_of_their_mean_size": 22.5}}}, {"quantity": "the enthalpy of the fastest path's highest saddle over the free reactants at 298 K, in kJ/mol", "methods_and_checks": ["Single points in def2-TZVPD in PySCF, on ωB97X-D3(BJ) structures (or in a few cases ωB97X-V's) that the learned potential OrbMol-v2 proposed, with harmonic thermal terms. Each is one reaction of free molecules in the gas, which was listed by rule, and the pair may react faster in another way. Against measurements on small molecules, ωB97M-V missed three of our five marks. Its reaction enthalpies are off by 7 kJ/mol on average (8%) in 27 cases with no transition metal, which passed, and by 20 (24%) in 14 with one, which missed. Its 16 rates of abstraction are off threefold on average, which passed. Its 12 other rates are off twentyfold, and their changes between like cases by 106%, which missed. The worst are its only two of transition metals: Ti(NMe2)4 with NH3 is ten million times too slow, for no known reason, and Fe(CO)4 with H2, which changes spin, 20,000 times too fast. Its 20 activation energies are off by 7 kJ/mol (42%), which missed. In that order CCSD(T), which lacks that Ti case, is off by 6%, 16%, elevenfold, eightfold and 21%. Four more cases have no calculated rate. Nearly all the rates are of silanes and germanes, and none is of Mo, W, Ru, Rh or Ir, nor of an exchange between centres, a silylation, an addition to an oxo or a transfer of O."], "members": [{"member": "CoCp(CO)2 + HI → CoI(CO)2 + CpH (Cp is cyclopentadienyl, C5H5) (CoI(CO)2 as a triplet)", "note": "Its own record has doubts.", "ωB97M-V": 56.6, "PW6B95-D3(BJ)": 54.0, "PBE0-D3(BJ)": 47.2, "r²SCAN-D4": 88.5}, {"member": "CoCp2 + HI → CoCpI + CpH (Cp is cyclopentadienyl, C5H5) (CoCpI as a quartet)", "note": "Its own record has doubts.", "ωB97M-V": 60.2, "PW6B95-D3(BJ)": 60.1, "PBE0-D3(BJ)": 41.3, "r²SCAN-D4": 84.3}, {"member": "Cu(P(CH3)3)Cp + HI → Cu(P(CH3)3)I + CpH (Cp is cyclopentadienyl, C5H5)", "ωB97M-V": 9.7, "PW6B95-D3(BJ)": 0.8, "PBE0-D3(BJ)": -10.7, "r²SCAN-D4": -0.4}, {"member": "Hf(N(CH3)2)3Cp + HI → Hf(N(CH3)2)3I + CpH (Cp is cyclopentadienyl, C5H5)", "note": "Its own record has doubts.", "ωB97M-V": 114.2, "PW6B95-D3(BJ)": 106.8, "PBE0-D3(BJ)": 99.1, "r²SCAN-D4": 93.3}, {"member": "InCp + HI → InI + CpH (Cp is cyclopentadienyl, C5H5)", "ωB97M-V": 46.2, "PW6B95-D3(BJ)": 30.4, "PBE0-D3(BJ)": 17.7, "r²SCAN-D4": 17.3}, {"member": "Ir(C2H4)2Cp + HI → Ir(C2H4)2I + CpH (Cp is cyclopentadienyl, C5H5)", "ωB97M-V": 98.2, "PW6B95-D3(BJ)": 91.2, "PBE0-D3(BJ)": 87.9, "r²SCAN-D4": 84.7}, {"member": "Ir(CH2CHCHCH2)Cp + HI → Ir(CH2CHCHCH2)I + CpH (Cp is cyclopentadienyl, C5H5)", "ωB97M-V": 102.7, "PW6B95-D3(BJ)": 94.3, "PBE0-D3(BJ)": 86.9, "r²SCAN-D4": 79.5}, {"member": "Ir(cod)Cp + HI → Ir(cod)I + CpH (cod is 1,5-cyclooctadiene, C8H12) (Cp is cyclopentadienyl, C5H5)", "ωB97M-V": 78.7, "PW6B95-D3(BJ)": 68.5, "PBE0-D3(BJ)": 62.4, "r²SCAN-D4": 56.5}, {"member": "IrCp(CO)2 + HI → IrI(CO)2 + CpH (Cp is cyclopentadienyl, C5H5)", "ωB97M-V": 116.6, "PW6B95-D3(BJ)": 104.6, "PBE0-D3(BJ)": 93.5, "r²SCAN-D4": 86.6}, {"member": "MgCp2 + HI → MgCpI + CpH (Cp is cyclopentadienyl, C5H5)", "ωB97M-V": 35.1, "PW6B95-D3(BJ)": 25.5, "PBE0-D3(BJ)": 15.7, "r²SCAN-D4": 16.2}, {"member": "MnCp2 + HI → MnCpI + CpH (Cp is cyclopentadienyl, C5H5) (MnCp2 as a sextet) (MnCpI as a sextet)", "note": "Its own record has doubts.", "ωB97M-V": 18.9, "PW6B95-D3(BJ)": 10.6, "PBE0-D3(BJ)": 2.0, "r²SCAN-D4": 0.5}, {"member": "MoCp(CO)2(NO) + HI → MoI(CO)2(NO) + CpH (Cp is cyclopentadienyl, C5H5)", "ωB97M-V": 100.0, "PW6B95-D3(BJ)": 88.4, "PBE0-D3(BJ)": 79.1, "r²SCAN-D4": 74.0}, {"member": "MoCp2Cl2 + HI → MoCpCl2I + CpH (Cp is cyclopentadienyl, C5H5) (MoCpCl2I as a triplet)", "note": "Its own record has doubts.", "ωB97M-V": 150.0, "PW6B95-D3(BJ)": 133.2, "PBE0-D3(BJ)": 124.9, "r²SCAN-D4": 112.3}, {"member": "MoH2Cp2 + HI → MoH2CpI + CpH (Cp is cyclopentadienyl, C5H5)", "ωB97M-V": 94.8, "PW6B95-D3(BJ)": 82.4, "PBE0-D3(BJ)": 72.6, "r²SCAN-D4": 68.4}, {"member": "MoHCp(CO)3 + HI → MoHI(CO)3 + CpH (Cp is cyclopentadienyl, C5H5)", "ωB97M-V": 133.6, "PW6B95-D3(BJ)": 128.9, "PBE0-D3(BJ)": 124.1, "r²SCAN-D4": 123.9}, {"member": "NbCp(CO)4 + HI → NbI(CO)4 + CpH (Cp is cyclopentadienyl, C5H5)", "ωB97M-V": 119.0, "PW6B95-D3(BJ)": 115.4, "PBE0-D3(BJ)": 107.9, "r²SCAN-D4": 106.5}, {"member": "NbH3Cp2 + HI → NbH3CpI + CpH (Cp is cyclopentadienyl, C5H5)", "note": "Its own record has doubts.", "ωB97M-V": 143.1, "PW6B95-D3(BJ)": 130.2, "PBE0-D3(BJ)": 124.7, "r²SCAN-D4": 124.5}, {"member": "Ni(CH2CHCH2)Cp + HI → Ni(CH2CHCH2)I + CpH (Cp is cyclopentadienyl, C5H5)", "note": "Its own record has doubts.", "ωB97M-V": 47.6, "PW6B95-D3(BJ)": 35.5, "PBE0-D3(BJ)": 21.2, "r²SCAN-D4": 13.5}, {"member": "NiCp(NO) + HI → NiI(NO) + CpH (Cp is cyclopentadienyl, C5H5)", "note": "Its own record has doubts.", "ωB97M-V": 81.1, "PW6B95-D3(BJ)": 71.9, "PBE0-D3(BJ)": 58.2, "r²SCAN-D4": 78.0}, {"member": "NiCp2 + HI → NiCpI + CpH (Cp is cyclopentadienyl, C5H5) (NiCp2 as a triplet) (NiCpI as a triplet)", "ωB97M-V": 70.9, "PW6B95-D3(BJ)": 64.6, "PBE0-D3(BJ)": 50.5, "r²SCAN-D4": 51.6}, {"member": "Pt(CH3)3Cp + HI → Pt(CH3)3I + CpH (Cp is cyclopentadienyl, C5H5)", "ωB97M-V": 79.3, "PW6B95-D3(BJ)": 65.8, "PBE0-D3(BJ)": 52.7, "r²SCAN-D4": 44.2}, {"member": "Rh(C2H4)2Cp + HI → Rh(C2H4)2I + CpH (Cp is cyclopentadienyl, C5H5)", "ωB97M-V": 70.8, "PW6B95-D3(BJ)": 61.2, "PBE0-D3(BJ)": 52.5, "r²SCAN-D4": 45.7}, {"member": "Rh(CH2CHCHCH2)Cp + HI → Rh(CH2CHCHCH2)I + CpH (Cp is cyclopentadienyl, C5H5)", "ωB97M-V": 66.8, "PW6B95-D3(BJ)": 60.9, "PBE0-D3(BJ)": 50.2, "r²SCAN-D4": 45.1}, {"member": "Rh(cod)Cp + HI → Rh(cod)I + CpH (cod is 1,5-cyclooctadiene, C8H12) (Cp is cyclopentadienyl, C5H5)", "ωB97M-V": 53.2, "PW6B95-D3(BJ)": 42.3, "PBE0-D3(BJ)": 30.1, "r²SCAN-D4": 24.8}, {"member": "RhCp(CO)2 + HI → RhI(CO)2 + CpH (Cp is cyclopentadienyl, C5H5)", "ωB97M-V": 93.3, "PW6B95-D3(BJ)": 83.3, "PBE0-D3(BJ)": 72.4, "r²SCAN-D4": 67.7}, {"member": "Ru(C2H5)Cp(CO)2 + HI → Ru(C2H5)I(CO)2 + CpH (Cp is cyclopentadienyl, C5H5)", "ωB97M-V": 112.5, "PW6B95-D3(BJ)": 106.3, "PBE0-D3(BJ)": 99.0, "r²SCAN-D4": 95.6}, {"member": "Ru(CH3)Cp(CO)2 + HI → Ru(CH3)I(CO)2 + CpH (Cp is cyclopentadienyl, C5H5)", "ωB97M-V": 110.7, "PW6B95-D3(BJ)": 105.7, "PBE0-D3(BJ)": 99.0, "r²SCAN-D4": 97.3}, {"member": "RuCp2 + HI → RuCpI + CpH (Cp is cyclopentadienyl, C5H5)", "ωB97M-V": 125.3, "PW6B95-D3(BJ)": 115.1, "PBE0-D3(BJ)": 108.9, "r²SCAN-D4": 99.8}, {"member": "Sc(Me-amd)Cp2 + HI → Sc(Me-amd)CpI + CpH (Me-amd is N,N'-dimethylacetamidinate, C4H9N2) (Cp is cyclopentadienyl, C5H5)", "ωB97M-V": 42.6, "PW6B95-D3(BJ)": 25.4, "PBE0-D3(BJ)": 18.0, "r²SCAN-D4": 14.1}, {"member": "ScCp2Cl + HI → ScCpClI + CpH (Cp is cyclopentadienyl, C5H5)", "ωB97M-V": 16.7, "PW6B95-D3(BJ)": 0.1, "PBE0-D3(BJ)": -7.4, "r²SCAN-D4": -12.4}, {"member": "ScCp3 + HI → ScCp2I + CpH (Cp is cyclopentadienyl, C5H5)", "ωB97M-V": 15.9, "PW6B95-D3(BJ)": 5.8, "PBE0-D3(BJ)": -5.5, "r²SCAN-D4": -3.8}, {"member": "Ti(CH3)2Cp2 + HI → Ti(CH3)2CpI + CpH (Cp is cyclopentadienyl, C5H5)", "ωB97M-V": 113.7, "PW6B95-D3(BJ)": 106.2, "PBE0-D3(BJ)": 104.9, "r²SCAN-D4": 106.3}, {"member": "Ti(N(CH3)2)3Cp + HI → Ti(N(CH3)2)3I + CpH (Cp is cyclopentadienyl, C5H5)", "note": "Its own record has doubts.", "ωB97M-V": 100.5, "PW6B95-D3(BJ)": 92.5, "PBE0-D3(BJ)": 82.0, "r²SCAN-D4": 73.8}, {"member": "TiCpCl3 + HI → TiCl3I + CpH (Cp is cyclopentadienyl, C5H5)", "ωB97M-V": 162.7, "PW6B95-D3(BJ)": 137.6, "PBE0-D3(BJ)": 131.9, "r²SCAN-D4": 127.9}, {"member": "WH2Cp2 + HI → WH2CpI + CpH (Cp is cyclopentadienyl, C5H5)", "ωB97M-V": 89.3, "PW6B95-D3(BJ)": 78.9, "PBE0-D3(BJ)": 70.3, "r²SCAN-D4": 68.2}, {"member": "YCp3 + HI → YCp2I + CpH (Cp is cyclopentadienyl, C5H5)", "ωB97M-V": 2.4, "PW6B95-D3(BJ)": -12.5, "PBE0-D3(BJ)": -16.6, "r²SCAN-D4": -18.5}], "agreement": {"margin": 4.0, "all methods": {"on_each_member's_sign": {"agree": 31, "disagree": 3, "too_close_to_tell": 2}, "on_each_pair's_order": {"agree": 541, "disagree": 39, "too_close_to_tell": 50}}, "PW6B95-D3(BJ) against ωB97M-V": {"on_each_member's_sign": {"agree": 33, "disagree": 0, "too_close_to_tell": 3}, "on_each_pair's_order": {"agree": 587, "disagree": 0, "too_close_to_tell": 43}, "mean_difference": -10.0, "mean_absolute_difference_as_percent_of_the_mean_size": 12.3, "mean_absolute_difference_in_changes_between_members_as_percent_of_their_mean_size": 10.9}, "PBE0-D3(BJ) against ωB97M-V": {"on_each_member's_sign": {"agree": 31, "disagree": 3, "too_close_to_tell": 2}, "on_each_pair's_order": {"agree": 581, "disagree": 2, "too_close_to_tell": 47}, "mean_difference": -19.0, "mean_absolute_difference_as_percent_of_the_mean_size": 23.3, "mean_absolute_difference_in_changes_between_members_as_percent_of_their_mean_size": 13.2}, "r²SCAN-D4 against ωB97M-V": {"on_each_member's_sign": {"agree": 31, "disagree": 1, "too_close_to_tell": 4}, "on_each_pair's_order": {"agree": 543, "disagree": 37, "too_close_to_tell": 50}, "mean_difference": -19.4, "mean_absolute_difference_as_percent_of_the_mean_size": 27.6, "mean_absolute_difference_in_changes_between_members_as_percent_of_their_mean_size": 28.8}}}]}